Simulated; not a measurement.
{"property": "how strain changes a point defect's energies", "host": "germanium", "formula": "Ge", "defect": "As on a site of Ge paired with an interstitial H", "symbol": "As_Ge–H_i", "method": "Plane-wave PAW DFT, in a supercell of 256 sites with one k-point away from Γ, Gaussian smearing of 0.01 eV and no symmetry, at 0 K and without vibrations, dispersion or spin–orbit coupling. Each charge starts from its own lowest site, structure and spin, which a search of many sites, rebonded shapes and random moves had found in r²SCAN and HSE06, without strain and with an older build. HSE06 relaxed the atoms to 0.005 eV/Å without strain, and to 0.01 at each strain of the series. DD-r²SCAN and r²SCAN each moved the atoms again, without strain. Each method has its own lattice and elastic constants, and its cutoff's middle is 510 eV in HSE06, 570 eV in DD-r²SCAN and 570 eV in r²SCAN. DD-r²SCAN is a dielectric-dependent global hybrid on r²SCAN, whose 5.8% of exact exchange is the inverse of r²SCAN's optical permittivity. Each relaxed cell was searched for lower electronic states. A strained one starts from the unstrained structure and magnetic order, so another form may come lower under strain. Dipoles come from the stress less the perfect supercell's, averaged over the defect's own symmetry.", "known_error": "Against measurements, and as a share of their mean size, HSE06 missed the volumes of 12 dopants in Si, Ge, GaAs and diamond by 20% on average, the pressure shifts of 16 levels in Si, Ge, GaAs and InP by 19%, and the traceless dipoles of 6 defects in Si and diamond by 26%, with every clear sign right. Most of those levels' shifts are largely the band's own. No other host was checked, and so no oxide or nitride.", "definitions": "Strain and stress are positive in tension. The conventional cell's a lies along x and its b in the plane of x and y, and tensors are listed as xx, yy, zz, yz, xz and xy. The elastic dipole is minus the formation energy's slope in the strain, with the atoms' chemical potentials fixed. The relaxation volume is that energy's slope in the pressure, where 1 Å³ is 6.24 meV/GPa. It's the crystal's change of volume at a fixed number of sites. An atom's listed neighbours are only its nearest, and may leave out bonds that are over about a tenth longer. Germanium's gap and conduction edge are taken at L, as in the real crystal, though a method can put Γ lower. Under biaxial strain the crystal is a film on the named plane with a free face, and under uniaxial stress a bar along the named direction with free sides, both by linear elasticity. Slopes are for the printed orientation under each equivalent plane or direction. The series takes at each sign the one that lowers the energy most, as if the defect could turn.", "notes": ["In this host relaxation volumes, and the slopes that follow from them, depend on the supercell's size. In r²SCAN a larger supercell changed 9 of 13 tested states' relaxation volumes in this host by 12 to 36%."], "host_crystal": {"space_group": "Fd-3m", "a_b_c_Å": {"HSE06": [5.686, 5.686, 5.686], "DD-r²SCAN": [5.667, 5.667, 5.667], "r²SCAN": [5.676, 5.676, 5.676]}, "volume_per_atom_Å3": {"HSE06": 22.98, "DD-r²SCAN": 22.75, "r²SCAN": 22.86}, "bulk_modulus_GPa": {"HSE06": 72, "DD-r²SCAN": 74, "r²SCAN": 72}, "elastic_constants_in_HSE06_GPa": {"C11": 128, "C12": 44, "C44": 68}, "band_gap_eV": {"HSE06": 0.74, "DD-r²SCAN": 0.67, "r²SCAN": 0.43}, "gap_under_pressure_meV_per_GPa": {"HSE06": 51.2, "DD-r²SCAN": 48.4, "r²SCAN": 46.5}}, "states": [{"charge": 0, "net_spin_μB": 0, "structure_in_HSE06": {"point_group_within_0.04_Å": "3m", "in_words": "One As has 3 Ge at 2.48 Å, and lies on a site of Ge, which in the perfect crystal has 4 neighbours at a mean 2.46 Å. One H lies between the sites, with 1 Ge at 1.60 Å. One Ge has 1 H at 1.60 Å and 3 Ge at 2.43 Å, and lies 0.76 Å from a site of Ge, which in the perfect crystal has 4 neighbours at a mean 2.46 Å.", "nearest_atoms_Å": ["H 1.21 -1.21 1.21", "As -1.50 1.50 -1.50", "Ge 0.29 -0.29 0.29", "Ge -1.64 -1.33 1.33", "Ge 1.33 -1.33 -1.64", "Ge 1.33 1.64 1.33", "Ge -2.99 2.99 -0.21", "Ge -2.99 0.21 -2.99", "Ge -0.21 2.99 -2.99"]}, "Bader_charges_and_volumes_in_HSE06": "As -0.42 e and 28.6 Å³; H -0.41 e and 6.2 Å³; Ge +0.29 e and 20.2 Å³", "elastic_dipole_eV": {"HSE06": [2.8, 2.8, 2.8, -1.3, 1.3, -1.3], "DD-r²SCAN": [3.1, 3.1, 3.1, -1.3, 1.3, -1.3], "r²SCAN": [3.1, 3.1, 3.1, -1.3, 1.3, -1.3]}, "relaxation_volume_Å3": {"HSE06": 6.2, "DD-r²SCAN": 6.8, "r²SCAN": 6.8}, "slopes_of_the_formation_energy": {"meV_per_%_of_biaxial_strain": {"(0 0 1), (0 1 0), (1 0 0)": {"HSE06": -37, "DD-r²SCAN": -41, "r²SCAN": -40}}, "meV_per_%_of_strain_under_uniaxial_stress": {"[1 1 0], [1 0 -1], [0 1 1]": {"HSE06": -4, "DD-r²SCAN": -6, "r²SCAN": -6}, "[1 -1 0], [1 0 1], [0 1 -1]": {"HSE06": -31, "DD-r²SCAN": -34, "r²SCAN": -33}}}}], "agreement_of_the_methods": "Each of the defect's volumes and slopes has 3 methods. Of the 3 that aren't close to zero, they agree on every sign, and their range is a median 9% of the largest size.", "series_in_HSE06": {"hydrostatic_pressure": {"volume_change_%": [-1.5, 0.0, 1.5], "pressure_GPa": [1.12, 0.0, -1.04], "band_gap_eV": [0.796, 0.74, 0.686], "charge_0": {"change_in_formation_energy_meV": [42, 0, -42], "mean_distance_from_As_to_its_3_nearest_Ge_Å": [2.467, 2.477, 2.487], "mean_distance_from_H_to_its_1_nearest_Ge_Å": [1.6, 1.598, 1.597]}}, "biaxial_strain_on_(0 0 1)_unless_another_is_named": {"strain_%": [-2.0, -1.0, 0.0, 1.0, 2.0], "stress_GPa": [-3.05, -1.47, 0.0, 1.36, 2.62], "volume_change_per_unit_strain": 1.3, "band_gap_eV": [0.714, 0.735, 0.74, 0.598, 0.45], "charge_0": {"change_in_formation_energy_meV": [64, 34, 0, -38, -81], "mean_distance_from_As_to_its_3_nearest_Ge_Å": [2.46, 2.468, 2.477, 2.485, 2.494], "mean_distance_from_H_to_its_1_nearest_Ge_Å": [1.6, 1.6, 1.598, 1.597, 1.596]}}, "uniaxial_stress_along_[1 1 0]_unless_another_is_named": {"strain_%": [-1.0, 0.0, 1.0], "stress_GPa": [-1.42, 0.0, 1.35], "volume_change_per_unit_strain": 0.64, "band_gap_eV": [0.639, 0.74, 0.615], "charge_0": {"direction": ["[1 1 0]", null, "[1 -1 0]"], "change_in_formation_energy_meV": [3, 0, -34], "mean_distance_from_As_to_its_3_nearest_Ge_Å": [2.471, 2.477, 2.479], "mean_distance_from_H_to_its_1_nearest_Ge_Å": [1.597, 1.598, 1.597]}}}, "run_times": ["HSE06 relaxation and search for lower states of the perfect supercell, in the DFT code (256 atoms): 115 s on one H200.", "HSE06 relaxation and search for lower states, in the DFT code (257 atoms): 122 s on one H200.", "HSE06 relaxations and searches for lower states under strain of the perfect supercell, in the DFT code (256 atoms): 223 s on one H100.", "HSE06 relaxations and searches for lower states under strain of the perfect supercell, in the DFT code, 3 runs (256 atoms): 217 to 415 s each on one H200.", "HSE06 relaxations and searches for lower states under strain, in the DFT code (257 atoms): 995 s on one H100.", "DD-r²SCAN relaxation and search for lower states of the perfect supercell, in the DFT code (256 atoms): 132 s on one H200.", "DD-r²SCAN relaxation and search for lower states, in the DFT code (257 atoms): 149 s on one H200.", "r²SCAN relaxation and search for lower states of the perfect supercell, in the DFT code (256 atoms): 295 s on 32 vCPUs (AMD EPYC).", "r²SCAN relaxation and search for lower states, in the DFT code (257 atoms): 684 s on 32 vCPUs (AMD EPYC)."]}